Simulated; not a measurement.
{"property": "local vibrational modes of a defect", "host": "zinc-blende GaP", "formula": "GaP", "defect": "Te on a site of P paired with an interstitial H", "symbol": "Te_P–H_i", "charge": "0", "space_group_of_the_host": "F-43m", "series": ["Local modes of an interstitial H paired with another defect, in zinc-blende GaP", "Local modes of Te_P–H_i in zinc-blende GaP, by charge", "Local modes of Te_P–H_i(0) across hosts"], "method": "Every value is calculated by DFT, and not measured, in the plane-wave PAW program VASP 6.6.1, and is in the meta-GGA r²SCAN unless it's under another method's name. The cell has 64 sites, on the lattice of r²SCAN in our DFT code, with a shifted 2×2×2 k-mesh, a cutoff of 500 eV and the PAW files Ga_d_GW, H_GW, P_GW and Te_GW. Each run began with a rough one in PBEsol. The form and spin that it starts from were the lowest at this charge in HSE06, in a search of many sites, shapes and spins in our DFT code, on an earlier build, in which this charge is stable for some Fermi levels. That leaves out states whose carrier spreads into the host's bands. Such a search misses a lower form in about 4% of cases. r²SCAN relaxed that start, and moved the light atom (H#1) by ±0.02 Å along three axes. The other force constants began as the perfect supercell's in r²SCAN, with guessed springs for new bonds. Those that a local mode needs were then calculated, by further moves along it, until at least 95% of it lay along calculated moves. That analysis is by our own code. To compare methods, r²SCAN, the screened hybrid HSE06 and the GGAs PBEsol and RPBE were each set to relax the defect in a cell of 64 sites with one k-point, and to move it there along the highest of those modes, up to three (only the highest of a degenerate set), allowing for a small change in their shape. All keep that one lattice. Each method's own would change its values. A stretch's anharmonic levels solve Schrödinger's equation on r²SCAN's curve along that mode alone. That leaves out its coupling to bends, rotation and the neighbours' own motion, which matters most for H between two atoms or in a strong hydrogen bond. There is no dispersion term, spin–orbit coupling, temperature or zero-point expansion of the lattice.", "lab_check": "For modes of H, r²SCAN passed a check against 43 measured lines, mostly stretches, in Si, Ge, III–V and II–VI compounds and oxides. Taking the anharmonic fundamental where one is given, it was 3.3% off on average and 12% at worst, and its changes between defects in one host were 15% off, with the right sign in all 61 that were over 3%. Ten of those stretches have only a harmonic value, which was 5% too high on average. With the same anharmonic shifts, HSE06 was about 4% off (mostly too high), PBEsol 6% (mostly too low) and RPBE 3%. Over both H and heavier atoms, 45 isotope shifts were 4.6% off. Most of the measured lines were read in abstracts, reviews and tables, and no mode in a gap of the host's bands was among them.", "known_error": "No larger cell was tried in this host. In silicon, a cell of this size with this k-mesh mostly gave wavenumbers up to 3% lower than one of 216 sites, and another structure for H beside Pt or Ag. Harder PAW files at 950 eV changed 115 defects' modes by 0.5% on average and 7% at most. Moving every atom changed three defects' by at most 0.2%. A mode near a band's edge can count as local in one cell and not in another, and one can be missed if it's weakly localised, above all in a gap, or if it lies mostly on a displaced neighbour. Under 1,000 cm⁻¹ HSE06's values, which come from its forces, are now and then rough. ", "definitions": "A local mode here lies outside the perfect crystal's phonon bands (over 1% above their top, or in a gap and 2.5% clear of them), and has at least 30% of its kinetic energy on the light atoms and their neighbours. The defect's other atoms may have modes of their own, which are given apart, and only where they were calculated and lie over 2% above the bands. The point group is that of the atoms within about 3 Å of the defect, to 0.05 Å. Modes that it makes degenerate are given as one, at their mean, since the cell's shape and its k-points can split them, and can lower the point group too. Wavenumbers are harmonic unless they're called anharmonic, and are for each element's commonest isotope. Whether a mode shows in infrared absorption or Raman scattering isn't calculated. A light atom's force constants and own wavenumbers are with every other atom held, along its three principal axes, and aren't lines of a spectrum. Its quartiles are those of the wavenumbers among which its kinetic energy along that axis is shared once all atoms move. Inside the host's bands these are rough, since they rest mostly on the perfect crystal's force constants, and are no sharp lines. A small v is a vacancy.", "notes": ["A light atom's bond is 0.5% off that of the search, whose cell had 216 sites, so this cell may be too small for it."], "structure_in_r²SCAN": {"shape": "One Te lies on a 4-fold site of P, with 4 Ga at 2.61 to 3.01 Å. One H lies between the sites, with 1 Ga at 1.62 Å. Those two atoms are 4.63 Å apart.", "point_group": "C3v", "atoms_Å": {"H#1": "0.000 0.000 0.000", "Ga#2": "-0.936 0.937 -0.937", "Te#3": "-2.671 2.672 -2.673"}, "largest_force_left_eV/Å": 0.003}, "electrons_in_r²SCAN": {"net_spin_μB": 0, "least_gap_within_one_spin_at_the_k_point_eV": 2.32, "energies_of_other_net_spins_above_it_unrelaxed_with_64_sites_and_one_k_point_eV": {"2 μB": 2.3}}, "top_of_the_host's_phonon_bands_in_r²SCAN": "398 cm⁻¹, from the force constants of a perfect cell of 216 sites. Those lack the long-range field of the longest longitudinal optical waves, which may lie higher, or in a gap. Without that field a gap among the optical bands can also close, and a mode in it then isn't listed.", "local_modes": [{"r²SCAN_wavenumber_cm⁻¹": 1679, "degeneracy": 1, "lies": "322% above the host's phonon bands", "motion": "It mainly stretches Ga#2–H#1.", "shares_of_its_kinetic_energy": {"H#1": 0.99}, "moves_for_a_longest_of_1": {"H#1": "0.58 -0.58 0.58"}, "changes_of_bonds_with_those_moves": {"H#1–Ga#2": 1.01}, "direction_of_H#1's_move": "0° from a ⟨111⟩ direction", "isotopes_in_r²SCAN": [{"change": "D in place of H at H#1", "wavenumber_cm⁻¹": 1193, "shift_cm⁻¹": -485.8, "ratio_of_H's_to_D's": 1.407}], "anharmonic_in_r²SCAN": {"fundamental_cm⁻¹": 1621, "change_from_the_harmonic_%": -3.5, "first_overtone_cm⁻¹": 3187, "fundamental_with_D_cm⁻¹": 1164, "ratio_of_H's_to_D's": 1.393, "change_in_Ga#2–H#1_in_Å_and_energy_in_eV": ["-0.362 1.217", "-0.181 0.224", "0.000 0.000", "0.181 0.131", "0.362 0.418", "0.542 0.767"], "notes": ["Of the terms that are left out, the neighbours' giving way to its mean pull would by itself lower it by roughly 1%."]}, "by_method_with_64_sites_and_one_k_point_cm⁻¹": {"r²SCAN": 1660, "HSE06": 1637, "PBEsol": 1548, "RPBE": 1570}, "methods'_range_as_%_of_their_mean": 7.0}, {"r²SCAN_wavenumber_cm⁻¹": 813, "degeneracy": 2, "split_in_this_cell_into_cm⁻¹": [814, 812], "lies": "104% above the host's phonon bands", "motion": "H#1 moves across its bond to Ga#2: a bend, or wag.", "shares_of_its_kinetic_energy": {"H#1": 0.97}, "isotopes_in_r²SCAN": [{"change": "D in place of H at H#1", "wavenumber_cm⁻¹": 584, "shift_cm⁻¹": -228.6, "ratio_of_H's_to_D's": 1.391}], "by_method_with_64_sites_and_one_k_point_cm⁻¹": {"r²SCAN": 843, "HSE06": 853, "PBEsol": 806, "RPBE": 813}, "methods'_range_as_%_of_their_mean": 5.8}], "light_atoms_in_r²SCAN": [{"atom": "H#1", "neighbours_Å": {"Ga#2": 1.622}, "principal_axes": [{"axis": "-0.58 0.58 -0.58", "force_constant_eV/Å²": 10.4, "own_wavenumber_cm⁻¹": 1671, "quartiles_cm⁻¹": [1680, 1680, 1680]}, {"axis": "-0.29 0.51 0.81", "force_constant_eV/Å²": 2.4, "own_wavenumber_cm⁻¹": 805, "quartiles_cm⁻¹": [810, 810, 810]}, {"axis": "0.76 0.63 -0.13", "force_constant_eV/Å²": 2.4, "own_wavenumber_cm⁻¹": 804, "quartiles_cm⁻¹": [810, 810, 810]}], "harmonic_zero_point_energy_saved_by_D_meV": 59}], "bonds_by_method_with_64_sites_and_one_k_point_Å": {"H#1–Ga#2": {"r²SCAN": 1.621, "HSE06": 1.629, "PBEsol": 1.643, "RPBE": 1.641}}, "host_crystal": {"primitive_cell_Å": ["2.7260 -2.7260 0.0000", "-2.7260 0.0000 -2.7260", "2.7260 2.7260 0.0000"], "supercell_matrices": {"64 sites": [[-2, -4, -2], [-2, 0, 2], [-2, 0, -2]]}}, "run_times": ["r²SCAN relaxation, force constants and local modes, in VASP, in the small cell, on a 2×2×2 k-mesh (65 atoms): 3,134 s on 32 vCPUs (Intel Xeon).", "r²SCAN relaxation and displacements, in VASP, in the small cell (65 atoms): 985 s on 16 vCPUs (AMD EPYC).", "HSE06 relaxation and displacements, in VASP, in the small cell (65 atoms): 1,473 s on 32 vCPUs (AMD EPYC).", "PBEsol relaxation and displacements, in VASP, in the small cell (65 atoms): 495 s on 16 vCPUs (AMD EPYC).", "RPBE relaxation and displacements, in VASP, in the small cell (65 atoms): 456 s on 16 vCPUs (AMD EPYC).", "r²SCAN single point at another spin, in VASP, in the small cell (65 atoms): 217 s on 16 vCPUs (Intel Xeon)."]}